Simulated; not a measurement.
{"film": "amorphous In–Nb oxide (In:Nb = 5:1)", "defect": "an oxygen vacancy", "series": "Oxygen vacancies in amorphous In–Nb oxide (In:Nb = 5:1), from site to site", "method": "Plane-wave PAW DFT in our DFT code, at the one k-point (¼, ¼, ¼) and at the film's own fixed lattice. r²SCAN found the structures, with the middle of a smooth cutoff at 330 eV in the searches and then at 540 eV. HSE06, DD-PBE0 and HISS are single points at those structures, at 510 eV. DD-PBE0 has 1/ε∞ = 0.242 of exact exchange, by the film's calculated ε∞, and HISS is a double range-separated hybrid. An even number of electrons was relaxed without spin, and then tested for a lower magnetic state in r²SCAN, but in the hybrids' single points only at saddles with a narrow gap, and where Nb has about a fifth or more of r²SCAN's highest filled level. \"HSE06, relaxed\" is no single point, but has each structure converged again in HSE06. At each charge DFT relaxed starting structures about the site, and for a full shell that stayed there a learned potential proposed more. The lowest form at the site was taken, which needn't be the lowest in the cell. Where hops were searched, it then settled, step by step, into any lower minimum that it reaches with its electrons kept, either over less than 0.2 eV or, if that minimum is no hop away, by a way no higher than its lowest hop. Values are for the settled form unless they say otherwise. No search was made for single electrons on one or two Nb ions, which r²SCAN may not hold. A vacancy lies at that O site of the perfect film which is left over when all O are matched to those by the least movement, so it can move while trapped electrons stay on some of the same metals. An ionised one often settles at another site, and its main level then includes that move. Annealing, which wasn't done, would let an ionised one find lower sites and the glass close up further about it, and so raise its levels. Where no other start held two electrons, some moved metals or an O by 1 to 3 Å to make room for them, and how fast such a form arises is unknown. A hop moves an O or H by over 1.5 Å to another site, or changes what an H is bonded to. It keeps any trapped electrons at every minimum and saddle on its way, and in r²SCAN has a barrier back of at least 0.15 eV. Its barrier is r²SCAN's highest saddle over the start, with no zero-point energy or correction for images. Where it has several, those within 0.1 eV of that one were tested too, and some lower ones, as where its prefactor is large. Its rate adds the waiting time over any of them that lengthens the wait by a quarter or more in some method. An untested one may still be the slowest. A rate is along that one way, and counts no time in any minimum but the start. A hop's end may fall further. A single hop may be undone, so these aren't the activation energies of diffusion. Climbing-image nudged elastic bands (NEBs) ran towards the likeliest neighbouring minima. A saddle was sought at each hump, and any that converged was relaxed down both sides, until saddles, or NEBs with no hump, joined the two ends, or a few rounds had run. The lowest hops found are given, with each sort of end in turn. Rates are from harmonic transition-state theory with quantum modes and no thermal expansion, times Skodje and Truhlar's tunnelling factor for a parabolic barrier. A prefactor is one saddle's rate divided by exp(−barrier/kT), so it includes the zero-point energy, which the barrier leaves out. Every method's rate has r²SCAN's prefactor, in which any other mode within 15 cm⁻¹ of zero counts as 15. The modes are the whole cell's, at the lower cutoff. Structures and charges are r²SCAN's. A metal counts as bonded to O and to H within 2.65 and 2.45 Å for In and 2.65 and 2.35 Å for Nb. A bond to O is broken or made if it passes that by 0.15 Å on both sides. Coordinates are in Å from the O, the vacant site, the H or the middle of two H.", "film's_making": "The film is modelled by 6 cubic and periodic cells of 160 atoms, with no surface and no hydrogen of their own. They're fully oxidised (In at +3, Nb at +5), so no cation dopes them, and they have no carriers. A learned potential cooled each from a melt, at 30 K/ps from 1,900 to 700 K, at no pressure. Its cations began mixed at random, and cells so small can't show whether they would separate. r²SCAN relaxed the cells to zero pressure, though a cube keeps a shear stress, mostly of 1 to 2 GPa, and aged them: it put a vacancy (neutral, and +2) or a proton at each O, or a hydride beside each metal atom, relaxed, undid that and relaxed again, and kept forms that were over 0.04 eV lower with no O–O or metal–metal bond. A wider search can still find lower ones. A sputtered or ALD film isn't made so, and its structure may differ.", "known_errors": "A random sample of defects was repeated, across some tens of amorphous oxides of In or Sn with various other cations. At the same structures, 55 r²SCAN barriers differed in VASP by 0.04 eV (root mean square; 5% of their mean). Against the RPA at the same structures, 227 barriers differed by 14% of their mean in r²SCAN, 8% in HSE06, 7% in DD-PBE0 and 18% in HISS (root mean squares). On average r²SCAN's were 7% lower, and HISS's 7% higher. The following tests are of the same methods in amorphous In–Ga–Zn oxides, and not in this film. At 34 sites r²SCAN's search was repeated with twice the effort and another seed. Of their 50 lowest barriers, 37 stayed within 0.05 eV. The rest moved by a median of 24%, and three several-fold, mostly as the defect began in another form. At the full cutoff and with opposite finite differences, 12 hops' r²SCAN prefactors moved by 0.08 of a decade (root mean square; 20%), but the harmonic approximation itself wasn't tested. Converged again in cells eight times as large, in r²SCAN at the lower cutoff, 61 barriers moved by 0.10 eV (root mean square; 12% of their mean), and most where the defect rearranges the film widely. Nine more had saddles whose filled level lay over r²SCAN's conduction edge or within 0.3 eV of it, and at least four of those ionised. Even with their electrons kept at the defect, the nine fell by 25% on average (17% in HSE06 at those structures), and two by over 75%. ", "lab_check": "Nothing that this method gives for defects in this film has been checked against measurements. Against six measured amorphous oxides with Sn or Mg, HSE06's gaps were on average 31% too narrow, and HISS's and DD-PBE0's 12 and 15% off (root mean squares). What follows is of the same method in oxides of In, Ga and Zn alone. We found no measured barrier or rate that is known to be this defect's, so these values are unchecked. Models of films' anneals and transistors' drift that were built on like calculations have missed their tests against measurements.", "cell": {"atoms": "In50 Nb10 O100", "side_Å": 12.96, "film's_density_g/cm³": 6.45}, "site": "cell 6, site 94 (InNb), an O that was chosen at random, apart from its cell's others", "charges": [{"charge": "+2", "start": {"vacant_O_site_in_the_perfect_film,_which_isn't_the_chosen_one": {"its_metals_(and_how_many_O_each_has)": "Nb at 1.89 Å (5 O), In at 2.12 Å (6 O), In at 2.31 Å (6 O)", "Bader_charge_e": -1.2, "electron's_potential_energy_over_the_mean_at_O_eV": 0.08}}, "search": "23 relaxations at neighbouring places, 59 NEBs and 59 saddles", "hops": [{"hop": "the vacancy moves", "saddles_on_the_way": 2, "film's_change": {"furthest_move": "O by 2.08 Å", "move_over_0.5_Å": "8 O, 1 Nb and 1 In", "bonds_broken": "5 In–O and 2 Nb–O", "bonds_made": "3 In–O and 1 Nb–O"}, "saddle": {"its_unstable_mode_moves_most": "O", "moving_O's_metals": "Nb at 1.88 Å (5 O), In at 2.09 Å (6 O), In at 2.44 Å (7 O)", "atoms_within_3.5_Å_of_the_moving_O_xyz": "O 0.00 0.00 0.00; Nb 0.05 -0.10 -1.88; In -0.40 -1.08 1.75; In 0.59 2.21 0.83; O -1.03 2.06 -1.10; O 1.09 0.57 2.35; O 2.28 1.37 -0.12; O 0.96 -1.64 -2.09; Nb 2.72 -0.09 0.93; O -2.11 0.22 2.08; O -0.48 -2.93 0.70; O 1.85 -1.77 1.70; O -1.60 -0.48 -2.76; O 0.93 1.20 -2.86; In -2.71 2.07 0.42", "imaginary_wavenumber_cm⁻¹": 57}, "end": {"metals_about_the_emptied_site": "In2Nb"}, "end_over_the_start_eV": {"r²SCAN": 0.84, "HSE06": 0.66, "DD-PBE0": 0.67, "HISS": 0.47, "HSE06, relaxed": 0.7}, "barrier_eV": {"r²SCAN": 1.01, "HSE06": 0.83, "DD-PBE0": 0.84, "HISS": 0.75, "HSE06, relaxed": 0.85}, "barrier's_range_across_methods": {"eV": 0.27, "percent_of_their_mean": 31}, "zero-point_change_eV": 0.02, "rates": {"100 °C": {"prefactor_THz": 14.0, "log10_of_the_rate_per_second": {"r²SCAN": -0.5, "HSE06": 1.9, "DD-PBE0": 1.8, "HISS": 3.1, "HSE06, relaxed": 1.7}, "range_in_decades": 3.6}, "250 °C": {"prefactor_THz": 18.0, "log10_of_the_rate_per_second": {"r²SCAN": 3.5, "HSE06": 5.2, "DD-PBE0": 5.1, "HISS": 6.1, "HSE06, relaxed": 5.1}, "range_in_decades": 2.6}, "400 °C": {"prefactor_THz": 21.0, "log10_of_the_rate_per_second": {"r²SCAN": 5.7, "HSE06": 7.1, "DD-PBE0": 7.0, "HISS": 7.7, "HSE06, relaxed": 7.0}, "range_in_decades": 2.0}}}, {"hop": "the vacancy moves", "saddles_on_the_way": 2, "film's_change": {"furthest_move": "O by 2.17 Å", "move_over_0.5_Å": "5 O and 1 In", "bonds_broken": "3 In–O and 1 Nb–O", "bonds_made": "2 In–O and 1 Nb–O"}, "saddle": {"its_unstable_mode_moves_most": "O", "moving_O's_metals": "In at 2.00 Å (4 O), In at 2.03 Å (6 O)", "atoms_within_3.5_Å_of_the_moving_O_xyz": "O 0.00 0.00 0.00; In -0.91 -1.10 -1.40; In -0.43 1.86 0.68; O -0.75 -2.56 0.20; In -1.01 -1.30 2.12; O -1.01 0.73 2.52; O 1.59 1.95 1.28; In 1.39 -2.41 0.60; O 1.11 -1.39 2.49; O 0.50 -1.08 -2.83; O 2.94 -0.90 0.54; O -2.27 2.02 -0.85; In 1.62 0.64 2.86; O -2.96 -1.17 -1.25", "imaginary_wavenumber_cm⁻¹": 106}, "end": {"metals_about_the_emptied_site": "InNb2"}, "end_over_the_start_eV": {"r²SCAN": 1.14, "HSE06": 1.22, "DD-PBE0": 1.21, "HISS": 1.32, "HSE06, relaxed": 1.24}, "barrier_eV": {"r²SCAN": 1.44, "HSE06": 1.5, "DD-PBE0": 1.5, "HISS": 1.62, "HSE06, relaxed": 1.5}, "barrier's_range_across_methods": {"eV": 0.18, "percent_of_their_mean": 12}, "zero-point_change_eV": -0.04, "rates": {"100 °C": {"prefactor_THz": 110.0, "log10_of_the_rate_per_second": {"r²SCAN": -5.4, "HSE06": -6.2, "DD-PBE0": -6.2, "HISS": -7.8, "HSE06, relaxed": -6.3}, "range_in_decades": 2.4}, "250 °C": {"prefactor_THz": 100.0, "log10_of_the_rate_per_second": {"r²SCAN": 0.1, "HSE06": -0.4, "DD-PBE0": -0.4, "HISS": -1.6, "HSE06, relaxed": -0.5}, "range_in_decades": 1.7}, "400 °C": {"prefactor_THz": 100.0, "log10_of_the_rate_per_second": {"r²SCAN": 3.2, "HSE06": 2.8, "DD-PBE0": 2.8, "HISS": 1.9, "HSE06, relaxed": 2.8}, "range_in_decades": 1.3}}}, {"hop": "the vacancy moves", "saddles_on_the_way": 3, "film's_change": {"furthest_move": "O by 2.80 Å", "move_over_0.5_Å": "3 O and 1 Nb", "bonds_broken": "1 In–O and 1 Nb–O", "bonds_made": "3 In–O and 2 Nb–O"}, "saddle": {"its_unstable_mode_moves_most": "O", "moving_O's_metals": "Nb at 1.92 Å (7 O), In at 2.04 Å (5 O)", "atoms_within_3.5_Å_of_the_moving_O_xyz": "O 0.00 0.00 0.00; Nb -0.36 1.01 1.59; In 1.43 -1.32 -0.59; O -2.14 0.90 0.64; O 0.21 2.53 0.35; O 2.52 0.51 -0.01; O 0.54 -0.35 2.66; Nb 1.79 2.10 -0.73; In -2.66 0.68 -1.32; O -1.70 -0.73 -2.64; O 0.38 -2.84 -1.68; O -1.08 -2.87 1.42; O 1.91 -1.17 -2.65", "imaginary_wavenumber_cm⁻¹": 125}, "end": {"metals_about_the_emptied_site": "In2Nb"}, "end_over_the_start_eV": {"r²SCAN": 1.18, "HSE06": 1.17, "DD-PBE0": 1.17, "HISS": 1.19, "HSE06, relaxed": 1.2}, "barrier_eV": {"r²SCAN": 1.53, "HSE06": 1.66, "DD-PBE0": 1.65, "HISS": 1.78, "HSE06, relaxed": 1.68}, "barrier's_range_across_methods": {"eV": 0.25, "percent_of_their_mean": 15}, "zero-point_change_eV": -0.02, "rates": {"100 °C": {"prefactor_THz": 7.1, "log10_of_the_rate_per_second": {"r²SCAN": -7.8, "HSE06": -9.5, "DD-PBE0": -9.4, "HISS": -11.2, "HSE06, relaxed": -9.8}, "range_in_decades": 3.4}, "250 °C": {"prefactor_THz": 7.0, "log10_of_the_rate_per_second": {"r²SCAN": -1.9, "HSE06": -3.1, "DD-PBE0": -3.0, "HISS": -4.3, "HSE06, relaxed": -3.3}, "range_in_decades": 2.4}, "400 °C": {"prefactor_THz": 6.9, "log10_of_the_rate_per_second": {"r²SCAN": 1.4, "HSE06": 0.4, "DD-PBE0": 0.5, "HISS": -0.5, "HSE06, relaxed": 0.3}, "range_in_decades": 1.9}}}], "notes": ["The search also has a saddle that r²SCAN converged from a structure to which HSE06 had carried a higher one."]}, {"charge": "0", "start": {"vacant_O_site_in_the_perfect_film,_which_isn't_the_chosen_one": {"its_metals_(and_how_many_O_each_has)": "Nb at 1.98 Å (5 O), Nb at 2.05 Å (6 O), In at 2.36 Å (6 O)", "Bader_charge_e": -1.26, "electron's_potential_energy_over_the_mean_at_O_eV": -0.11}, "trapped_electrons": {"of_the_highest_filled_level": "In with 4 O has 21% (and gains 0.62 e), In with 4 O has 16% (and gains 0.40 e)", "closest_of_those_metals": "In–In at 2.93 Å, against 6.25 in the perfect film"}}, "search": "22 relaxations at neighbouring places, 17 NEBs and 27 saddles", "ionising": "It can give electrons to the conduction band. In r²SCAN the lowest such way found has its top 1.03 eV over the start. That is only an upper bound, and has no rate, since the band lies well over its true edge at this k-point.", "hops": "None with a converged saddle and its electrons trapped all the way was found within about 3.5 eV, which doesn't show that there is none.", "notes": ["The search went on past any minimum in which its electrons stayed on the same two metals, or in the same lone pair of a Sn, Sb or Ge, and counted that as its own site."]}], "note_on_the_runs": "A run of rough relaxations has up to four, with the time of all and the steps of the longest.", "run_times": ["rough r²SCAN relaxations of a search, in our DFT code, 15 runs (159 atoms): 79 to 1,478 s each on 4 vCPUs (AMD EPYC, Intel Xeon).", "rough r²SCAN bands, with their saddles and descents, in our DFT code, 76 runs (159 atoms): 174 to 9,143 s each on 4 vCPUs (AMD EPYC, AMD EPYC 9755, Intel Xeon).", "r²SCAN saddle search and single point, in our DFT code, 5 runs (159 atoms): 247 to 407 s each on 8 vCPUs (AMD EPYC, Intel Xeon).", "HSE06 saddle search and single point, in our DFT code, 4 runs (159 atoms): 34 to 86 s each on one H100.", "a rough r²SCAN saddle and its descents, in our DFT code (159 atoms): 452 s on 4 vCPUs (AMD EPYC).", "single points in HSE06, DD-PBE0, HISS, with the search for lower states, in our DFT code, 6 runs (159 atoms): 42 to 57 s each on one H100.", "r²SCAN relaxation and single point, in our DFT code, 3 runs (159 atoms): 183 to 357 s each on 8 vCPUs (AMD EPYC, Intel Xeon).", "HSE06 relaxation and single point, in our DFT code, 3 runs (159 atoms): 22 to 30 s each on one H100.", "the whole cell's rough r²SCAN force constants, by finite differences, in our DFT code, 4 runs (159 atoms): 155 to 168 s each on one H100."]}